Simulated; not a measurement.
{"formula": "Y3Pd2In4", "space_group": "P-6", "property": "orbital make-up of the electronic states", "method": {"name": "r²SCAN, with Löwdin's projections of the states", "program": "our DFT code", "known_error": "In our tests on 61 crystals, our DFT code and VASP agreed within 0.05 eV on a centre and 1 point on a share nine times in ten, but another choice of orbitals often changes a share by 10 to 60% of itself, and typically moves a centre by 0.1 eV, or by 0.3 for an early metal's d and 0.7 for a metal's p."}, "notes": ["Our DFT code projects the states on free atoms' orbitals, made orthogonal by Löwdin's method, and our own script averages over energy, so counts and shares are approximate.", "A shell's centre is the mean energy of the middle 80% of its filled states, over all its element's atoms, and its marks are the means around their 10% and 90% points. Its count includes its share of the bonds, so a formally empty shell has one too.", "Energies are from the Fermi level, and states are counted down to −12 eV, or −17 for Y 4d, In 5s and In 5p. A shell may have gaps between its marks, so its centre is a mean and needn't be a level. Weight in a distant band can pull a mark far out, and the centre too.", "Densities of states are of both spins, and are converged to about 5%, except beside narrow peaks and in dips. Those at the Fermi level are averaged over about 0.1 eV, so beside a steep edge they take in its tail.", "The rest of the states lies in shells that aren't named, such as most elements' outer s, or in no orbital, as between the atoms. Most metals' empty p shells aren't projected on, so their neighbours' counts and shares take in part of that weight.", "The d shell of Y is wide enough to take in part of the neighbours' states, so its weight in the filled states and at the Fermi level can be too high.", "These states are calculated without spin–orbit coupling, which would split In 5p."], "values": {"filled_shells": {"Y 4d": {"electrons_per_atom": 2.0, "centre_eV": -2.2, "lower_mark_eV": -5.7, "upper_mark_eV": -0.3}, "Pd 4d": {"electrons_per_atom": 9.3, "centre_eV": -3.45, "lower_mark_eV": -4.2, "upper_mark_eV": -2.4}, "In 5s": {"electrons_per_atom": 1.1, "centre_eV": -5.98, "lower_mark_eV": -7.9, "upper_mark_eV": -2.3}, "In 5p": {"electrons_per_atom": 2.2, "centre_eV": -2.52, "lower_mark_eV": -6.0, "upper_mark_eV": -0.6}}, "states_at_the_fermi_level_per_eV_per_atom": 0.37, "mean_states_per_eV_per_atom_in_ranges_from_the_fermi_level": {"−1.5 to 0 eV": 0.55, "−0.3 to 0 eV": 0.46, "0 to 0.3 eV": 0.3, "0 to 1.5 eV": 0.52}, "shares_at_the_fermi_level_percent": {"Y 4d": 50, "In 5p": 32, "Pd 4d": 6, "In 5s": 3, "the rest": 10}, "states_at_the_fermi_level_per_eV_per_atom_of_its_element": {"Y 4d": 0.55, "Pd 4d": 0.1, "In 5s": 0.022, "In 5p": 0.26}}, "structure": {"cell": {"a": 7.814, "c": 3.889}, "sites": [["Y", "3j", 0.0242, 0.4134, 0], ["Pd", "1a", 0, 0, 0], ["Pd", "1d", "1/3", "2/3", 0.5], ["In", "1f", "2/3", "1/3", 0.5], ["In", "3k", 0.003, 0.7466, 0.5]], "relaxed_in": "r²SCAN", "starting_structure": "a guess, made by putting other elements into another crystal's structure, and relaxing or resizing it with learned potentials"}, "ground_state": {"method": "r²SCAN", "program": "our DFT code", "energy_above_hull_meV_per_atom": 0, "magnetic_order": "none"}, "notes_on_the_results": {"notes": ["Within 1.5 eV of the Fermi level the density of states, per eV and atom and averaged over about 0.1 eV, is highest (0.78) at +1.25 eV. Within 1.5 eV of the Fermi level it is lowest (0.26) at +0.30 eV."]}, "run_times": {"this_property": ["Our DFT code, r²SCAN single point with density of states (9 atoms, 324 k-points, 1,700-point k-mesh for the density of states): 31 s on 16 vCPUs (AMD EPYC)."]}}